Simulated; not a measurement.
{"material": "C2/m Ga₂O₃(100) on Pm-3m BaZrO₃(100)", "family": "junctions of semiconductors and insulators", "design": {"substrate": "BaZrO3", "film": "Ga2O3", "fit": 1}, "method": "One abrupt interface between two stoichiometric slabs in vacuum, at 0 K, with the film strained to the substrate. Each crystal was relaxed beforehand in r²SCAN+rVV10 in VASP. The learned potential PET-MAD ranked its faces and endings, and with D3 chose the arrangement, and but for a ferromagnet set the film's thinning and inner displacements and each slab's far face, which DFT holds as they are. r²SCAN+rVV10 in our DFT code (PAW, 480 eV, dipole correction) relaxed up to 6 Å on each side of the interface, and the same atoms of each slab alone, for up to three pairs of endings. The values are those of the pair with the highest work of separation less what its two cuts cost in the potential. Band edges are those of the unstrained bulk crystals in HSE06, plus any spin–orbit shift from r²SCAN in VASP, lined up by the atoms' potentials in each slab's middle, and followed to the interface along any field there.", "check_against_measurements": {"summary": "The valence offsets were compared with published measurements on 103 pairs, whatever face was measured, and the conduction offsets on 40, many of them derived from measured gaps. They were 0.91 and 0.93 eV off (root mean square). Half of the valence offsets were within 0.38 eV, but 19 missed by over 1 eV, and the worst by 3.9 eV. Sorted afterwards, those with a face that is said to be made neutral by a partly filled plane, or with a warning of a field, did no better than predicting no change, and those with a gap of over 6 eV were about 1.2 eV off. The work and the dipole are unchecked. About a fifth of the library was added after this comparison: most of its magnets, ordered alloys and semimetals, every crystal of over 24 atoms, and those with Pr, Nd or a noble gas.", "properties": {"valence offset": {"bar": "missed, with a mean error in a change of 0.92 eV, against a bar of 0.35 and 1.76 for predicting no change", "least_change_taken_as_resolved": "0.95 eV"}, "conduction offset": {"bar": "missed, with a mean error in a change of 0.70 eV, against a bar of 0.35 and 1.42 for predicting no change", "least_change_taken_as_resolved": "0.95 eV"}}}, "known_limit": "Where a line on other endings gives only their values, their warnings weren't printed. Such an ending may have a field, charge in its bands, next to no gap or rearranged atoms, as about half of those in a test of junctions did. Our DFT code often warns that a k-mesh, which is shifted off Γ, lacks the crystal's symmetry. For 107 bulk crystals with that warning, the HSE06 gaps were within 0.1 eV of VASP's. Its effect on the slabs is untested.", "warnings": ["Nothing tests whether the two crystals would react, or whether this interface could be grown. Other faces, endings or oxygen contents can give very different values."], "substrate": {"formula": "BaZrO3", "space_group": "Pm-3m", "lattice_lengths_A": [4.195, 4.195, 4.195], "face": "(100)", "cells_in_the_ending": 1, "outer_planes_before_relaxing": "ZrO₂, BaO at 2.1 Å", "hse06_gap_eV": 4.68, "spin_orbit_coupling_included": true, "bare_ionisation_energy_eV": 6.45, "bare_electron_affinity_eV": 1.77}, "film": {"formula": "Ga2O3", "space_group": "C2/m", "lattice_lengths_A": [12.235, 3.04, 5.807], "face": "(100)", "cells_in_the_ending": 1, "outer_planes_before_relaxing": "GaO₂, Ga at 1.0 Å, O₂ at 2.1 Å", "hse06_gap_eV": 4.17, "spin_orbit_coupling_included": true, "bare_ionisation_energy_eV": 8.18, "bare_electron_affinity_eV": 4.01}, "fit": "2 cells of Ga₂O₃(100) on 2 of BaZrO₃(100), with [010] along [011], in 35.2 Å² and 130 atoms; the film is strained by +2.2% and −2.4% in the plane and +0.2% along its normal", "values": {"valence_offset_eV": -0.27, "conduction_offset_eV": -0.79, "work_of_separation_J_per_m2": 1.8, "shortest_distance_across_A": 2.03, "interface_dipole_eV": 1.46, "alignment": "staggered (type II), with the lower conduction edge in Ga₂O₃ and the higher valence edge in BaZrO₃"}, "standard_errors": {}, "definitions": {"valence_offset_eV": "The film's valence edge less the substrate's.", "conduction_offset_eV": "The film's conduction edge less the substrate's.", "work_of_separation_J_per_m2": "The energy to part the interface into two relaxed slabs, with the film still strained.", "shortest_distance_across_A": "The shortest distance between an atom of the substrate and one of the film.", "interface_dipole_eV": "How far joining raises the film's levels against the substrate's, from where a common vacuum level puts them."}, "search": ["the learned potential PET-MAD, with D3's dispersion, relaxed 32 placings of 2 pairs of endings, and has a work of separation of 1.79 J/m² for this one", "BaZrO₃ ends, before relaxing and in one cell of its face, in ZrO₂, BaO at 2.1 Å", "Ga₂O₃ ends, before relaxing and in one cell of its face, in GaO₂, Ga at 1.0 Å, O₂ at 2.1 Å"], "other_endings": ["in the same DFT with BaZrO₃ ending in BaO, ZrO₂ at 2.1 Å, which ranks 0.90 J/m² behind: valence offset −1.04 eV, conduction offset −1.55 eV, dipole +2.36 eV and work of separation 0.89 J/m²"], "bonding": "shortest distance across 2.03 Å (Ga–O, the film's atom first); contacts within 1.17 times their covalent radii and 0.7 Å of both atoms' shortest: Ga–O 5.7 per nm² at 2.03 Å, O–Zr 5.7 per nm² at 2.18 Å", "structure": {"cell_A": [[4.195, 4.195, 0.0], [-4.195, 4.195, 0.0], [0.0, 0.0, 56.0]], "symbols": "Ba O Zr O O Ba O Zr O O Ba O Zr O O Ba O Zr O O Ba O Zr O O Ba O Zr O O Ba O Zr O O Ba O Zr O O Ba O Zr O O Ba O Zr O O O O Ga Ga O O Ga Ga O O O O Ga Ga O O Ga Ga O O O O Ga Ga O O Ga Ga O O O O Ga Ga O O Ga Ga O O O O Ga Ga O O Ga Ga O O O O Ga Ga O O Ga Ga O O O O Ga Ga O O Ga Ga O O O O Ga Ga O O Ga Ga O O", "substrate_atoms": 50, "positions_from_the_learned_potential_A": [[-4.19, 4.2, 6.69], [2.09, 2.09, 6.54], [-2.1, 6.29, 8.58], [-0.0, 2.09, 8.61], [-2.1, 4.19, 8.61], [0.0, 8.39, 10.76], [-2.1, 6.29, 10.73], [2.1, 2.1, 12.82], [0.0, 2.1, 12.82], [-2.1, 4.19, 12.82], [0.0, 0.0, 14.92], [2.1, 2.1, 14.92], [2.1, 2.1, 17.02], [0.0, 2.1, 17.02], [-2.1, 4.19, 17.02], [0.0, 0.0, 19.12], [2.1, 2.1, 19.12], [2.09, 2.11, 21.21], [0.0, 2.13, 21.11], [-2.13, 4.19, 21.27], [4.18, 4.21, 23.34], [1.94, 2.26, 23.3], [-2.05, 6.24, 25.34], [-0.0, 2.09, 25.59], [-2.1, 4.2, 25.1], [0.01, 4.2, 6.69], [2.09, 6.29, 6.54], [-2.1, 2.1, 8.58], [-0.0, 6.29, 8.61], [2.1, 4.19, 8.61], [0.0, 4.19, 10.76], [2.1, 6.29, 10.73], [2.1, 6.29, 12.82], [0.0, 6.29, 12.82], [2.1, 4.19, 12.82], [0.0, 4.19, 14.92], [2.1, 6.29, 14.92], [2.1, 6.29, 17.02], [0.0, 6.29, 17.02], [2.1, 4.19, 17.02], [0.0, 4.19, 19.12], [2.1, 6.29, 19.12], [2.11, 6.28, 21.21], [0.0, 6.26, 21.27], [2.13, 4.19, 21.11], [0.01, 4.18, 23.35], [2.26, 6.13, 23.3], [-2.15, 2.15, 25.34], [-0.0, 6.29, 25.1], [2.1, 4.19, 25.59], [-0.19, 2.28, 49.46], [-2.0, 4.09, 49.44], [-0.04, 4.23, 49.17], [1.0, 1.09, 48.61], [2.04, 2.15, 47.52], [-0.02, 4.21, 47.28], [-1.1, 3.19, 46.23], [0.02, 8.36, 45.57], [-2.26, 4.35, 45.42], [0.07, 2.02, 45.35], [1.98, 2.2, 43.54], [-2.01, 2.02, 43.45], [-0.08, 2.19, 43.37], [-1.07, 5.26, 42.58], [-2.15, 4.24, 41.51], [0.01, 2.08, 41.44], [1.03, 3.16, 40.37], [-2.06, 4.14, 39.58], [-0.13, 4.31, 39.5], [-2.02, 6.22, 39.41], [-2.22, 4.29, 37.58], [0.09, 2.01, 37.5], [2.02, 2.18, 37.41], [-1.07, 3.16, 36.63], [-0.05, 4.24, 35.56], [-2.08, 6.27, 35.48], [1.03, 1.06, 34.41], [2.14, 6.23, 33.63], [-0.13, 2.21, 33.54], [-2.01, 4.12, 33.45], [-0.11, 4.3, 31.62], [0.1, 8.29, 31.54], [-2.17, 4.27, 31.48], [1.04, 3.15, 30.68], [-0.03, 2.12, 29.61], [-2.08, 4.18, 29.55], [-0.97, 5.16, 28.51], [-0.01, 2.1, 27.65], [2.09, 2.11, 27.51], [0.17, 4.03, 27.62], [1.91, 4.38, 49.46], [0.1, 6.18, 49.44], [2.05, 6.33, 49.17], [3.1, 3.19, 48.61], [4.14, 4.24, 47.52], [2.08, 6.3, 47.28], [1.0, 5.28, 46.23], [-2.08, 6.27, 45.57], [-0.16, 6.45, 45.42], [2.17, 4.12, 45.35], [4.07, 4.3, 43.54], [0.09, 4.11, 43.45], [2.02, 4.28, 43.37], [1.02, 7.36, 42.58], [-0.06, 6.34, 41.51], [2.11, 4.18, 41.44], [3.13, 5.26, 40.37], [0.04, 6.23, 39.58], [1.97, 6.4, 39.5], [-4.12, 4.12, 39.41], [-0.12, 6.39, 37.58], [2.19, 4.11, 37.5], [-0.08, 0.08, 37.41], [1.03, 5.26, 36.63], [2.04, 6.33, 35.56], [0.02, 8.37, 35.48], [3.13, 3.16, 34.41], [0.04, 4.13, 33.63], [1.97, 4.3, 33.54], [0.08, 6.22, 33.45], [1.99, 6.4, 31.63], [-2.0, 6.2, 31.55], [-0.08, 6.36, 31.48], [3.14, 5.25, 30.68], [2.07, 4.22, 29.61], [0.01, 6.28, 29.55], [0.96, 7.42, 28.51], [2.09, 4.2, 27.65], [4.02, 4.37, 27.65], [2.1, 6.29, 27.5]], "relaxed_positions_A": [[-4.19, 4.2, 6.69], [2.09, 2.09, 6.54], [-2.1, 6.29, 8.58], [-0.0, 2.09, 8.61], [-2.1, 4.19, 8.61], [0.0, 8.39, 10.76], [-2.1, 6.29, 10.73], [2.1, 2.1, 12.82], [0.0, 2.1, 12.82], [-2.1, 4.19, 12.82], [0.0, 0.0, 14.92], [2.1, 2.1, 14.92], [2.1, 2.1, 17.02], [0.0, 2.1, 17.02], [-2.1, 4.19, 17.02], [0.0, 0.0, 19.12], [2.1, 2.1, 19.12], [2.09, 2.11, 21.2], [0.0, 2.12, 21.13], [-2.12, 4.19, 21.28], [4.18, 4.21, 23.34], [1.94, 2.26, 23.31], [-2.05, 6.24, 25.33], [-0.0, 2.09, 25.6], [-2.1, 4.19, 25.11], [0.01, 4.2, 6.69], [2.09, 6.29, 6.54], [-2.1, 2.1, 8.58], [-0.0, 6.29, 8.61], [2.1, 4.19, 8.61], [0.0, 4.19, 10.76], [2.1, 6.29, 10.73], [2.1, 6.29, 12.82], [0.0, 6.29, 12.82], [2.1, 4.19, 12.82], [0.0, 4.19, 14.92], [2.1, 6.29, 14.92], [2.1, 6.29, 17.02], [0.0, 6.29, 17.02], [2.1, 4.19, 17.02], [0.0, 4.19, 19.12], [2.1, 6.29, 19.12], [2.11, 6.28, 21.2], [0.0, 6.27, 21.28], [2.12, 4.19, 21.13], [0.02, 4.18, 23.34], [2.26, 6.13, 23.31], [-2.15, 2.15, 25.33], [-0.0, 6.29, 25.11], [2.1, 4.19, 25.6], [-0.19, 2.28, 49.45], [-2.0, 4.08, 49.43], [-0.04, 4.23, 49.16], [1.0, 1.09, 48.6], [2.04, 2.14, 47.51], [-0.02, 4.2, 47.27], [-1.1, 3.18, 46.22], [0.02, 8.36, 45.56], [-2.26, 4.35, 45.41], [0.07, 2.02, 45.34], [1.98, 2.2, 43.53], [-2.01, 2.02, 43.44], [-0.08, 2.18, 43.36], [-1.07, 5.26, 42.57], [-2.15, 4.24, 41.5], [0.02, 2.08, 41.43], [1.03, 3.16, 40.36], [-2.06, 4.14, 39.57], [-0.13, 4.3, 39.49], [-2.02, 6.22, 39.4], [-2.21, 4.29, 37.58], [0.09, 2.01, 37.49], [2.02, 2.18, 37.4], [-1.07, 3.16, 36.62], [-0.05, 4.24, 35.55], [-2.08, 6.27, 35.47], [1.03, 1.06, 34.4], [2.14, 6.23, 33.62], [-0.13, 2.2, 33.53], [-2.01, 4.12, 33.44], [-0.11, 4.3, 31.62], [0.1, 8.29, 31.53], [-2.17, 4.27, 31.47], [1.04, 3.15, 30.67], [-0.02, 2.12, 29.6], [-2.09, 4.18, 29.55], [-0.97, 5.16, 28.5], [-0.01, 2.1, 27.63], [2.08, 2.11, 27.52], [0.16, 4.03, 27.62], [1.91, 4.37, 49.45], [0.1, 6.18, 49.43], [2.05, 6.32, 49.16], [3.1, 3.18, 48.6], [4.14, 4.24, 47.51], [2.08, 6.3, 47.27], [1.0, 5.28, 46.22], [-2.08, 6.26, 45.56], [-0.16, 6.44, 45.41], [2.17, 4.12, 45.34], [4.07, 4.3, 43.53], [0.09, 4.11, 43.44], [2.02, 4.28, 43.36], [1.02, 7.36, 42.57], [-0.06, 6.34, 41.5], [2.11, 4.18, 41.43], [3.13, 5.26, 40.36], [0.04, 6.23, 39.57], [1.97, 6.4, 39.49], [-4.11, 4.12, 39.4], [-0.12, 6.39, 37.58], [2.19, 4.11, 37.49], [-0.08, 0.08, 37.4], [1.03, 5.25, 36.62], [2.05, 6.33, 35.55], [0.02, 8.37, 35.47], [3.13, 3.16, 34.4], [0.04, 4.13, 33.62], [1.97, 4.3, 33.53], [0.08, 6.22, 33.44], [1.99, 6.4, 31.62], [-2.0, 6.2, 31.54], [-0.08, 6.37, 31.47], [3.14, 5.25, 30.66], [2.07, 4.22, 29.6], [0.01, 6.28, 29.55], [0.97, 7.42, 28.5], [2.09, 4.2, 27.63], [4.02, 4.37, 27.65], [2.11, 6.28, 27.51]], "largest_force_eV_per_A": 0.049}, "run_times": ["structure search with the learned potential PET-MAD and D3 (130 atoms): 257 s on 16 vCPUs (Intel Xeon).", "r²SCAN+rVV10 potentials and edges of a bulk crystal in our DFT code, 2 runs (5 to 10 atoms): 5 to 6 s each on 16 vCPUs (AMD EPYC).", "HSE06 band edges of a bulk crystal in our DFT code, 2 runs (5 to 10 atoms): 5 to 10 s each on 16 vCPUs (AMD EPYC).", "r²SCAN+rVV10 relaxation of a slab in our DFT code, 5 runs (50 to 130 atoms): 33 to 668 s each on 16 vCPUs (AMD EPYC, Intel Xeon).", "r²SCAN+rVV10 single point of a slab in our DFT code, 5 runs (50 to 130 atoms): 23 to 164 s each on 16 vCPUs (AMD EPYC)."]}